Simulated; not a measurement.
{"reaction": "CrO2Cl2 + SiCl2 → CrO2(SiCl3)Cl", "what": "Insertion in the gas: SiCl2 inserts into the Cr–Cl bond.", "about": "One reaction of two uncharged molecules in the gas. The first is a precursor for atomic layer or chemical vapour deposition, a fragment of one or the product of its earlier exchanges, and the other a co-reactant, etchant, by-product or radical that it may meet. Such reactions run where doses overlap, and are only analogues of those on a surface. The reaction was listed by rule, so the same pair may react faster in another way, and its molecules may never have been made. Each is taken as a monomer, though some, such as BH3 and many of Al's, dimerise. Formulas show which atoms are joined, and no multiple bonds.", "method": {"program": "PySCF 2.15.1, in Gaussian basis sets with density fitting. Elements beyond Kr have scalar-relativistic core potentials, and lighter ones no relativity.", "search": "The learned potential OrbMol-v2 searched each molecule's shapes, conformers and spins. It sought the path from random guesses with the bonds half made, and by drawing the free molecules together, and followed each saddle down on both sides. Isomers of one complex are taken to interconvert freely.", "structures": "The lowest few forms of each molecule and the lowest path's saddles were relaxed in ωB97X-D3(BJ), in def2-TZVP with def2-SVP on C and H. So were that path's intermediates, and the reactants' complex and the deepest one where the potential binds them by over 34 kJ/mol, in one whole spin. That functional also gave the harmonic vibrations (by finite differences), the dipoles, the Mayer bond orders and the Hirshfeld charges, whose free atoms are spherical, spin-restricted Hartree–Fock ones.", "energies": "Single points on those structures in def2-TZVPD, with no counterpoise correction. ωB97M-V is the main method, and each molecule has the spin that is lowest in it. Open shells are unrestricted, and so is a singlet saddle, pair's complex or molecule with a partly filled d shell, where ωB97X-D3(BJ) finds that lower. Those states were tested for stability only in that functional, from which the others start. The d⁰ molecules of Cr, Ru and Os were tested too, unless a doubt says otherwise, but are taken as open shells only where all four functionals prefer that by 8 kJ/mol or more, since exact exchange favours it. Other singlet molecules are restricted and untested. r²SCAN has no exact exchange, and usually puts barriers too low. Spin–orbit coupling is left out, but for the levels of free O, OH and halogen atoms, which are from separate first-order PBE0 runs in our DFT code.", "CCSD(T)": "On restricted Hartree–Fock orbitals with a frozen core, in def2-TZVPP, plus MP2's change on going to def2-QZVPP. It isn't extrapolated to a complete basis. Transition metals' outer s and p shells, and the d shells of Ga to Br and In to I, are correlated in these valence bases with no counterpoise correction, which overbinds their saddles and complexes (by up to 26 kJ/mol, or 39%, in a few tests in MP2).", "thermal_terms": "Ideal gases at 1 bar, of rigid rotors with unscaled harmonic vibrations, each in one conformer. The entropy of modes under about 100 cm⁻¹ is damped by Grimme's formula. All the methods share these terms."}, "known_errors": ["Against measurements on small molecules, ωB97M-V missed three of our five marks. Its reaction enthalpies are off by 7 kJ/mol on average (8%) in 27 cases with no transition metal, which passed, and by 20 (24%) in 14 with one, which missed. Its 16 rates of abstraction are off threefold on average, which passed. Its 12 other rates are off twentyfold, and their changes between like cases by 106%, which missed. The worst are its only two of transition metals: Ti(NMe2)4 with NH3 is ten million times too slow, for no known reason, and Fe(CO)4 with H2, which changes spin, 20,000 times too fast. Its 20 activation energies are off by 7 kJ/mol (42%), which missed. In that order CCSD(T), which lacks that Ti case, is off by 6%, 16%, elevenfold, eightfold and 21%. Four more cases have no calculated rate. Nearly all the rates are of silanes and germanes, and none is of Mo, W, Ru, Rh or Ir, nor of an exchange between centres, a silylation, an addition to an oxo or a transfer of O.", "In 47 random cases with a rate, most of them small, a separate search from other random starts gave one over ten times higher in 1 (2%), by 300,000 times, and over ten times lower in 2.", "DFT refines only the potential's lowest saddle for a stage, unless that fails. "], "molecules": {"CrO2Cl2": {"spin": "singlet", "reacting_bonds": ["Cr–Cl 2.11 Å, order 1.05"], "charges_e": ["Cr +0.70"], "dipole_D": 0.34, "symmetry_number": 2}, "SiCl2": {"spin": "singlet", "dipole_D": 0.89, "symmetry_number": 2}, "CrO2(SiCl3)Cl": {"spin": "singlet", "reacting_bonds": ["Cr–Si 2.37 Å, order 0.80", "Si–Cl 2.02 Å, order 1.25"], "charges_e": ["Cr +0.58", "Si +0.26"], "dipole_D": 0.92, "symmetry_number": 1}}, "the_parted_bond_in_the_product": "Cr–Cl 3.54 Å, order 0.04", "reaction_enthalpy_at_298_K_kJ_mol": {"ωB97M-V": -193.2, "PW6B95-D3(BJ)": -183.4, "PBE0-D3(BJ)": -192.5, "r²SCAN-D4": -172.3, "CCSD(T)": -193.4, "range": "21.1 kJ/mol, 11% of their mean size", "signs": "agree"}, "of_which_zero_point_kJ_mol": 4.6, "reaction_entropy_at_298_K_J_mol_K": -162.0, "ωB97M-V_reaction_free_energy_at_1_bar_kJ_mol": {"100 °C": -131.7, "200 °C": -114.1, "300 °C": -96.5, "400 °C": -78.9}, "paths": [{"whole_spin": "singlet", "tries": 192, "path": "The lowest found, which DFT didn't confirm whole, so it has no rate. A lower one may exist.", "stages": [{"no_saddle_in_DFT": "The potential has one between the reactants' complex and the product. DFT converged one from it, but its descents didn't reach those minima.", "electronic_energy_of_the_potentials_saddle_over_the_free_reactants_kJ_mol": {"ωB97M-V": 6.1, "PW6B95-D3(BJ)": -7.8, "PBE0-D3(BJ)": -14.7, "r²SCAN-D4": -17.8, "range": "23.9 kJ/mol, 206% of their mean size", "signs": "differ"}}]}], "doubts": ["Some of these results are doubtful; see the notes after them."], "notes_on_the_results": {"doubts": ["In ωB97X-D3(BJ) CrO2(SiCl3)Cl has a singlet form at least 206 kJ/mol lower, in which a new Si–O bond has formed, so it may not last."]}, "run_times": ["search over shapes, conformers and spins, with the learned potential OrbMol-v2, 3 runs (3 to 8 atoms): 10 to 24 s each on 4 vCPUs (AMD EPYC).", "ωB97X-D3(BJ) relaxations and vibrations, and single points in four functionals, in PySCF, 4 runs (5 to 8 atoms): 191 to 14,017 s each on 8 vCPUs (AMD EPYC, Intel Xeon).", "ωB97X-D3(BJ) relaxations and vibrations, and single points in four functionals, in PySCF (3 atoms): 74 s on 4 vCPUs (AMD EPYC).", "search for a reaction's path, with the learned potential OrbMol-v2, 2 runs (8 atoms): 92 to 207 s each on 16 vCPUs (AMD EPYC).", "ωB97X-D3(BJ) saddle search and vibrations, and single points in four functionals, in PySCF (8 atoms): 6,076 s on 8 vCPUs (AMD EPYC).", "CCSD(T) in a triple-zeta basis, and MP2 in that and a quadruple-zeta one, in PySCF (5 atoms): 278 s on 8 vCPUs (AMD EPYC).", "CCSD(T) in a triple-zeta basis, and MP2 in that and a quadruple-zeta one, in PySCF (3 atoms): 32 s on 4 vCPUs (AMD EPYC).", "CCSD(T) in a triple-zeta basis, and MP2 in that and a quadruple-zeta one, in PySCF (8 atoms): 1,986 s on 16 vCPUs (AMD EPYC)."]}